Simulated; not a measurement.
{"material": "P6₃/mmc WB₂(0001) on I-42d CaGeN₂(101)", "family": "metals on semiconductors and insulators", "design": {"substrate": "CaGeN2", "film": "WB2", "fit": 1}, "method": "One abrupt interface between two stoichiometric slabs in vacuum, at 0 K, with the film strained to the substrate. Indices are on the axes of each space group's standard setting. Each crystal was relaxed beforehand in r²SCAN+rVV10 in VASP. The learned potential PET-MAD ranked its faces and endings, and with D3 chose the arrangement, and but for magnetic metals and some other magnets set the film's thinning and inner displacements and each slab's far face, which DFT holds as they are. r²SCAN+rVV10 in our DFT code (PAW, 480 eV, dipole correction) relaxed up to 6 Å on each side of the interface, and the same atoms of each slab alone, for up to three pairs of endings. The values are those of the pair with the highest work of separation less the cost of its two cuts, which is the potential's less what the bare slabs gain in DFT. Band edges are those of the unstrained bulk crystals in HSE06, plus any spin–orbit shift from r²SCAN in VASP, lined up by the atoms' potentials in each slab's middle, and followed to the interface along any field there.", "check_against_measurements": {"summary": "The barriers were compared with published measurements on 249 pairs, whatever face was measured and with a pair's two barriers related by its measured gap, and were 0.45 eV off for electrons and 0.53 for holes (root mean square), with the largest misses on wide gaps. Their differences between two substrates under one metal beat predicting none, though for electrons only narrowly without the gaps of over 5 eV, but those between two metals on one substrate didn't: they were 0.44 eV off against 0.38, though 70% of those measured at 0.2 eV or more had the right sign. The works were compared with those of 62 pairs, mostly from liquid drops on ceramics or glass and then raised by 28% (the median by which the solid metals' calculated surface energies exceed their liquids' measured surface tensions), and were 0.76 J/m² too high on average, most of all on nitrides, SiC and diamond, and their differences were worse than predicting none (1.04 against 0.54 J/m²). The dipole is unchecked. Where two metals' barriers were calculated to differ by 0.65 eV or more, the measured difference was typically a third of that, so a ranking of metals is the calculation's, and may not hold in real contacts. The 25 electron barriers that were calculated at 0.6 eV or less, with 1.5 eV or more for holes, were 0.5 eV too low on average. About a fifth of the library was added after this comparison: most of its magnets, ordered alloys and semimetals, every crystal of over 24 atoms, and those with Pr, Nd or a noble gas. Eleven electron barriers with those metals, seven of them Cr's, were then 0.77 eV off, or 0.43 without Cr on BN, which was 2.2 eV too low. Three more were stopped unfinished.", "properties": {"electron barrier": {"bar": "missed, with an error in a change of substrate of 0.63 eV, against a bar of 0.40 and 1.31 for predicting no change", "least_change_taken_as_resolved": "0.65 eV"}, "hole barrier": {"bar": "missed, with an error in a change of substrate of 0.80 eV, against a bar of 0.40 and 1.71 for predicting no change", "least_change_taken_as_resolved": "0.8 eV"}}, "failed": {"a barrier's change between two metals on one substrate": "an error of 0.44 eV, against a bar of 0.40 and 0.38 for predicting no change", "work of separation": "an error in a change of 1.04 J/m², against a bar of 0.45 and 0.54 for predicting no change"}}, "known_limit": "Against measurements of liquid metals on crystals with a gap, this method's works of separation did worse than predicting no change. They are those of ideal, clean faces, and can be many times the measured ones, above all on diamond, SiC and nitrides.", "warnings": ["Nothing tests how far the two crystals would react in time, or whether this interface could be grown. Other faces, endings or oxygen contents can give very different values."], "caution": "Some of these results are doubtful; see the notes after them.", "substrate": {"formula": "CaGeN2", "space_group": "I-42d", "lattice_lengths_A": [5.435, 5.435, 7.067], "face": "(101)", "cells_in_the_ending": 2, "outer_planes_before_relaxing": "N, Ca₂ at 0.5 Å, Ge₂N₂ at 1.5 Å, N₂ at 2.2 Å", "on_the_relaxed_bare_face": "each element's outermost atom lies at a depth of 0.0 Å for N, 0.2 Å for Ca and 1.6 Å for Ge", "hse06_gap_eV": 4.01, "r2scan_rvv10_gap_without_spin_orbit_coupling_eV": 3.28, "spin_orbit_coupling_included": true, "bare_ionisation_energy_eV": 4.14, "bare_electron_affinity_eV": 0.13}, "film": {"formula": "WB2", "space_group": "P6_3/mmc", "lattice_lengths_A": [3.006, 3.006, 13.93], "face": "(0001)", "cells_in_the_ending": 1, "outer_planes_before_relaxing": "W, B at 1.6 Å, B at 2.2 Å", "on_the_relaxed_bare_face": "each element's outermost atom lies at a depth of 0.0 Å for W and 1.5 Å for B", "note": "The lattice lengths are the unstrained crystal's, and the bare levels the strained film's.", "bare_work_function_eV": 4.91}, "fit": "6 cells of WB₂(0001) on 2 of CaGeN₂(101), with [1-100] along [010], in 48.5 Å² and 152 atoms; the film is strained by +4.4% and −1.1% in the plane and −0.7% along its normal", "values": {"electron_barrier_eV": 1.79, "hole_barrier_eV": 2.22, "work_of_separation_J_per_m2": 2.71, "shortest_distance_across_A": 2.03, "interface_dipole_eV": 2.99}, "standard_errors": {}, "definitions": {"electron_barrier_eV": "The substrate's conduction edge less the Fermi level.", "hole_barrier_eV": "The Fermi level less the substrate's valence edge.", "work_of_separation_J_per_m2": "The energy to part the interface into two relaxed slabs, with the film still strained.", "shortest_distance_across_A": "The shortest distance between an atom of the substrate and one of the film.", "interface_dipole_eV": "How far joining raises the film's levels against the substrate's, from where a common vacuum level puts them."}, "search": ["the learned potential PET-MAD, with D3's dispersion, relaxed 64 placings of 4 pairs of endings, and has a work of separation of 2.97 J/m² for this one", "CaGeN₂(101) is made neutral by a partly filled outer plane, and ends, before relaxing and in 2 cells of its face, in N, Ca₂ at 0.5 Å, Ge₂N₂ at 1.5 Å, N₂ at 2.2 Å", "WB₂ ends, before relaxing and in one cell of its face, in W, B at 1.6 Å, B at 2.2 Å"], "other_endings": ["in the same DFT with CaGeN₂ ending in Ca, N at 0.5 Å, Ca at 1.1 Å, Ge₂N₂ at 2.1 Å, which ranks 0.14 J/m² behind: electron barrier 1.85 eV, hole barrier 2.16 eV, dipole +2.93 eV and work of separation 2.67 J/m², with a bare ionisation energy of 4.14 eV for CaGeN₂ and W–N nearest across (its joined cell's furthest atom, of Ca, moved 3.62 Å; less sure, for states deep in a bare slab's gap, a rearranged joined cell and a rearranged bare slab)", "in the same DFT with WB₂ ending in B₂, W at 1.6 Å, which ranks 0.47 J/m² behind: electron barrier 2.09 eV, hole barrier 1.92 eV, dipole +4.17 eV and work of separation 2.19 J/m², with a bare work function of 6.39 eV for WB₂ and B–N nearest across (its joined cell's furthest atom, of N, moved 0.46 Å; less sure, for states deep in a bare slab's gap)"], "bonding": "shortest distance across 2.03 Å (W–N, the film's atom first); contacts within 1.17 times their covalent radii and 0.7 Å of both atoms' shortest: W–N 10.3 per nm² at 2.03–2.53 Å, W–Ca 4.1 per nm² at 2.80–3.12 Å, W–Ge 2.1 per nm² at 2.83 Å", "structure": {"cell_A": [[2.829, 4.641, 0.0], [-7.612, 4.641, 0.0], [0.0, 0.0, 48.0]], "symbols": "N Ca Ca N N Ge Ge N N Ge Ge N N Ca Ca N N Ca Ca N N Ge Ge N N Ge Ge N N Ca Ca N N Ca Ca N N Ge Ge N N Ge Ge N N Ca Ca N N Ca Ca N N Ge Ge N N Ge Ge N N Ca Ca N N Ca Ca N N Ge Ge N N Ge Ge N N Ca Ca N B B W B B W B B W B B W B B W B B W B B W B B W B B W B B W B B W B B W B B W B B W B B W B B W B B W B B W B B W B B W B B W B B W B B W B B W", "substrate_atoms": 80, "positions_from_the_learned_potential_A": [[-3.81, 7.66, 6.53], [-1.7, 7.03, 6.68], [-5.71, 6.6, 7.03], [-4.57, 4.3, 7.98], [0.77, 4.03, 7.99], [-0.97, 3.92, 8.4], [-3.56, 8.45, 8.14], [-1.9, 5.43, 8.58], [-7.09, 5.37, 8.84], [-3.71, 5.38, 9.18], [1.55, 5.36, 9.13], [-1.77, 2.53, 9.19], [-4.04, 7.18, 9.47], [-1.13, 7.01, 10.14], [1.33, 2.42, 10.27], [-4.17, 4.63, 10.83], [0.83, 4.77, 10.77], [-1.38, 3.97, 11.38], [-6.46, 3.98, 11.32], [-2.12, 6.07, 12.21], [0.27, 1.43, 12.21], [-1.52, 0.92, 12.41], [-3.91, 5.56, 12.41], [-2.34, 2.51, 12.95], [-4.73, 7.15, 12.95], [-4.13, 2.52, 13.48], [1.09, 2.52, 13.48], [0.72, 4.33, 13.68], [-4.5, 4.33, 13.68], [-1.52, 4.11, 14.56], [-6.74, 4.11, 14.56], [-1.89, 6.43, 15.1], [0.5, 1.79, 15.1], [-1.73, 1.06, 15.64], [-4.13, 5.7, 15.64], [-2.56, 3.15, 16.52], [-4.95, 7.79, 16.52], [0.88, 2.65, 16.72], [-4.35, 2.65, 16.72], [0.05, 4.24, 17.25], [-5.17, 4.24, 17.25], [-1.73, 4.24, 17.79], [-6.96, 4.24, 17.79], [0.28, 1.42, 17.99], [-2.11, 6.06, 17.99], [-1.95, 1.19, 18.87], [-4.35, 5.83, 18.87], [-2.33, 3.51, 19.41], [-4.72, 8.16, 19.41], [0.66, 2.78, 19.95], [-4.56, 2.78, 19.95], [-0.17, 4.87, 20.83], [-5.39, 4.87, 20.83], [-7.17, 4.37, 21.02], [-1.95, 4.37, 21.02], [-0.38, 1.32, 21.56], [-2.78, 5.96, 21.56], [-2.17, 1.32, 22.1], [-4.56, 5.97, 22.1], [-4.94, 7.78, 22.3], [-2.55, 3.14, 22.3], [0.47, 2.94, 23.33], [-4.75, 2.99, 23.26], [0.12, 5.24, 23.74], [-5.11, 5.27, 23.77], [-7.48, 4.62, 24.03], [-2.23, 4.69, 23.96], [-0.56, 1.95, 25.27], [-2.97, 6.61, 25.33], [-4.8, 6.17, 25.41], [-2.37, 1.53, 25.34], [-5.69, 7.75, 25.6], [-3.24, 3.18, 25.4], [0.31, 3.08, 26.66], [-4.78, 3.14, 26.39], [-5.3, 4.9, 26.78], [-0.05, 4.94, 26.71], [-0.12, 0.26, 26.93], [-2.39, 4.88, 26.92], [-1.35, 7.0, 28.04], [0.51, 3.73, 41.45], [1.45, 5.28, 41.47], [-0.28, 5.29, 39.91], [1.47, 5.3, 38.33], [-0.28, 5.29, 37.68], [1.47, 5.3, 36.12], [0.53, 3.76, 34.55], [-0.27, 5.31, 34.55], [1.46, 5.31, 32.98], [-0.27, 5.28, 31.38], [1.46, 5.34, 30.72], [-0.21, 5.36, 29.09], [-2.03, 5.27, 41.45], [-1.09, 6.82, 41.47], [-2.82, 6.83, 39.91], [-1.07, 6.85, 38.33], [-2.82, 6.83, 37.68], [-1.07, 6.85, 36.12], [-2.01, 5.31, 34.55], [-2.81, 6.86, 34.55], [-1.07, 6.84, 32.99], [-2.82, 6.83, 31.45], [-1.08, 6.8, 30.78], [-2.96, 6.87, 29.31], [-2.18, 2.18, 41.45], [-1.23, 3.73, 41.47], [-2.97, 3.74, 39.91], [-1.21, 3.76, 38.33], [-2.97, 3.74, 37.68], [-1.22, 3.76, 36.12], [-2.16, 2.22, 34.55], [-2.95, 3.76, 34.55], [-1.21, 3.76, 32.98], [-2.95, 3.75, 31.44], [-1.18, 3.78, 30.73], [-3.05, 3.61, 29.32], [-4.57, 6.82, 41.45], [-3.62, 8.37, 41.47], [2.26, 3.74, 39.91], [-3.61, 8.4, 38.33], [2.25, 3.74, 37.68], [-3.61, 8.4, 36.12], [-4.55, 6.86, 34.55], [2.27, 3.76, 34.55], [-3.61, 8.4, 33.01], [2.25, 3.77, 31.43], [-3.61, 8.43, 30.78], [-5.37, 8.25, 29.34], [-4.71, 3.73, 41.45], [-3.77, 5.28, 41.47], [-5.5, 5.29, 39.91], [-3.75, 5.3, 38.33], [-5.5, 5.29, 37.68], [-3.76, 5.3, 36.12], [-4.69, 3.76, 34.55], [-5.49, 5.31, 34.55], [-3.76, 5.3, 33.01], [-5.51, 5.28, 31.41], [-3.77, 5.28, 30.78], [-5.42, 5.34, 29.18], [0.36, 0.63, 41.45], [1.31, 2.18, 41.47], [-0.43, 2.19, 39.91], [1.32, 2.21, 38.33], [-0.43, 2.19, 37.68], [1.32, 2.21, 36.12], [0.38, 0.67, 34.55], [-0.42, 2.22, 34.55], [1.31, 2.2, 33.0], [-0.42, 2.19, 31.4], [1.29, 2.14, 30.75], [-0.43, 2.28, 29.21]], "relaxed_positions_A": [[-3.81, 7.66, 6.53], [-1.7, 7.03, 6.68], [-5.71, 6.6, 7.03], [-4.57, 4.3, 7.98], [0.77, 4.03, 7.99], [-0.97, 3.92, 8.4], [-3.56, 8.45, 8.14], [-1.9, 5.43, 8.58], [-7.09, 5.37, 8.84], [-3.71, 5.38, 9.18], [1.55, 5.36, 9.13], [-1.77, 2.53, 9.19], [-4.04, 7.18, 9.47], [-1.13, 7.01, 10.14], [1.33, 2.42, 10.27], [-4.17, 4.63, 10.83], [0.83, 4.77, 10.77], [-1.38, 3.97, 11.38], [-6.46, 3.98, 11.32], [-2.12, 6.07, 12.21], [0.27, 1.43, 12.21], [-1.52, 0.92, 12.41], [-3.91, 5.56, 12.41], [-2.34, 2.51, 12.95], [-4.73, 7.15, 12.95], [-4.13, 2.52, 13.48], [1.09, 2.52, 13.48], [0.72, 4.33, 13.68], [-4.5, 4.33, 13.68], [-1.52, 4.11, 14.56], [-6.74, 4.11, 14.56], [-1.89, 6.43, 15.1], [0.5, 1.79, 15.1], [-1.73, 1.06, 15.64], [-4.13, 5.7, 15.64], [-2.56, 3.15, 16.52], [-4.95, 7.79, 16.52], [0.88, 2.65, 16.72], [-4.35, 2.65, 16.72], [0.05, 4.24, 17.25], [-5.17, 4.24, 17.25], [-1.73, 4.24, 17.79], [-6.96, 4.24, 17.79], [0.28, 1.42, 17.99], [-2.11, 6.06, 17.99], [-1.95, 1.19, 18.87], [-4.35, 5.83, 18.87], [-2.33, 3.51, 19.41], [-4.72, 8.16, 19.41], [0.66, 2.78, 19.95], [-4.56, 2.78, 19.95], [-0.17, 4.87, 20.83], [-5.39, 4.87, 20.83], [-7.17, 4.37, 21.02], [-1.95, 4.37, 21.02], [-0.38, 1.32, 21.56], [-2.78, 5.96, 21.56], [-2.17, 1.32, 22.1], [-4.56, 5.97, 22.1], [-4.94, 7.78, 22.3], [-2.55, 3.14, 22.3], [0.48, 2.93, 23.35], [-4.73, 2.97, 23.27], [0.1, 5.24, 23.73], [-5.1, 5.26, 23.76], [-7.45, 4.6, 24.06], [-2.24, 4.67, 23.98], [-0.58, 1.93, 25.26], [-2.98, 6.61, 25.32], [-4.82, 6.17, 25.41], [-2.39, 1.52, 25.34], [-5.72, 7.76, 25.59], [-3.25, 3.17, 25.41], [0.27, 3.07, 26.63], [-4.81, 3.15, 26.38], [-5.33, 4.9, 26.73], [-0.09, 4.94, 26.7], [-0.15, 0.24, 26.95], [-2.43, 4.89, 26.92], [-1.41, 7.01, 28.07], [0.5, 3.73, 41.51], [1.44, 5.28, 41.52], [-0.29, 5.29, 39.96], [1.46, 5.31, 38.38], [-0.29, 5.29, 37.73], [1.46, 5.31, 36.17], [0.52, 3.77, 34.6], [-0.28, 5.32, 34.6], [1.45, 5.33, 33.03], [-0.28, 5.28, 31.39], [1.46, 5.34, 30.75], [-0.27, 5.34, 29.14], [-2.04, 5.28, 41.51], [-1.09, 6.83, 41.52], [-2.83, 6.84, 39.96], [-1.08, 6.86, 38.38], [-2.83, 6.84, 37.73], [-1.08, 6.86, 36.17], [-2.02, 5.32, 34.6], [-2.82, 6.86, 34.6], [-1.08, 6.85, 33.03], [-2.84, 6.82, 31.48], [-1.1, 6.8, 30.82], [-2.96, 6.84, 29.36], [-2.18, 2.19, 41.51], [-1.24, 3.74, 41.52], [-2.97, 3.75, 39.96], [-1.22, 3.76, 38.38], [-2.97, 3.74, 37.73], [-1.23, 3.76, 36.17], [-2.16, 2.22, 34.6], [-2.96, 3.77, 34.6], [-1.21, 3.76, 33.03], [-2.97, 3.75, 31.45], [-1.2, 3.79, 30.78], [-3.07, 3.6, 29.34], [-4.58, 6.83, 41.51], [-3.63, 8.38, 41.52], [2.25, 3.75, 39.96], [-3.61, 8.4, 38.38], [2.25, 3.74, 37.73], [-3.62, 8.4, 36.17], [-4.56, 6.86, 34.6], [2.26, 3.77, 34.6], [-3.61, 8.42, 33.05], [2.25, 3.78, 31.46], [-3.62, 8.42, 30.81], [-5.4, 8.26, 29.4], [-4.72, 3.73, 41.51], [-3.78, 5.28, 41.52], [-5.51, 5.29, 39.96], [-3.76, 5.31, 38.38], [-5.51, 5.29, 37.73], [-3.76, 5.31, 36.17], [-4.7, 3.77, 34.6], [-5.5, 5.32, 34.6], [-3.77, 5.29, 33.06], [-5.51, 5.28, 31.43], [-3.77, 5.26, 30.81], [-5.42, 5.31, 29.22], [0.35, 0.64, 41.51], [1.3, 2.19, 41.52], [-0.44, 2.2, 39.96], [1.32, 2.22, 38.38], [-0.44, 2.2, 37.73], [1.31, 2.22, 36.17], [0.37, 0.68, 34.6], [-0.42, 2.22, 34.6], [1.3, 2.19, 33.04], [-0.44, 2.2, 31.42], [1.29, 2.16, 30.79], [-0.44, 2.31, 29.27]], "largest_force_eV_per_A": 0.055}, "notes_on_the_results": {"warnings": ["Alone, the slab of CaGeN₂ has states deep in its gap, as a face that isn't fully reconstructed does. Its bare levels, the dipole and the work may therefore be far from a real surface's, and so may the line-up where the crystals hardly bond.", "The joined cell has rearranged, moving an atom of N in CaGeN₂ by 1.4 Å, and another search could end elsewhere."]}, "run_times": ["structure search with the learned potential PET-MAD and D3 (152 atoms): 561 s on 16 vCPUs (AMD EPYC).", "r²SCAN+rVV10 potentials and edges of a bulk crystal in our DFT code (8 atoms): 5 s on 16 vCPUs (AMD EPYC).", "HSE06 band edges of a bulk crystal in our DFT code (8 atoms): 9 s on 16 vCPUs (Intel Xeon).", "r²SCAN+rVV10 relaxation of a slab in our DFT code, 7 runs (72 to 152 atoms): 68 to 570 s each on 16 vCPUs (Intel Xeon).", "r²SCAN+rVV10 single point of a slab in our DFT code, 7 runs (72 to 152 atoms): 36 to 811 s each on 16 vCPUs (Intel Xeon)."]}